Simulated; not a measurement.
{"property": "segregation of a dopant, solute or vacancy to a planar fault", "host": "InP", "host_structure": "zinc-blende", "fault": "antiphase boundary on (1 1 0)", "guest": "Al on a site of In, neutral", "series": ["Guests on sites of In at the antiphase boundary on (1 1 0) in zinc-blende InP"], "definition": "A segregation energy is that of the cell with the guest at a site, less that with it at the reference, 7.3 Å from the fault's middle. A negative one means that the fault binds the guest. The two elements change places across the boundary, so that as built like atoms bond, as many of each. As the clean fault relaxed, its two sides moved 0.7 Å sideways from the ideal structure's. The record is for this charge alone, which needn't be the stable one.", "method": "r²SCAN, with plane waves and PAW, in a fixed periodic cell of 192 sites, in which the faults lie 17 Å apart and the guest 11.8 Å from its images. The learned potential PET-MAD, which knows no charge, relaxed 16 starts, with the guest or its neighbours pushed off each site. r²SCAN relaxed every atom, from each ideal site, shaken and without symmetry. The plane waves faded out smoothly about a cutoff of 360 eV, with Gaussian smearing of 0.01 eV, and energies are taken to zero width. The k-mesh was 2×2×1, shifted off Γ. The DFT code's search for lower electronic states ran on each final structure, and included magnetic ones. HSE06 and PBEsol repeated the main sites as single points on r²SCAN's structures, at 300 and 300 eV. The structures were scaled by 0.995 for PBEsol, which brings the pure host to that functional's own volume. There is no spin–orbit coupling, and no vibration or temperature. Neighbours are listed out to 3.12 Å, or to 1.22 times the nearest one's distance if that is more.", "known_errors": "No segregation energy has been checked against a measurement. Wider or longer cells moved ten guests' energies by 0.003 eV (3%) on average, and at most by 0.019. A search with about three times the starts, and harder shakes, changed one of 32 cases drawn at random by over 0.01 eV: an interstitial H, by 0.08. None of those guests had a lone pair.", "doubts": ["Some of these results are doubtful; see the notes after them."], "segregation_energy_on_the_site_nearest_the_fault's_middle_eV": {"r2SCAN": 0.268, "HSE06": 0.247, "PBEsol": 0.257}, "agreement": "The methods agree on the sign. They span 0.021, or 8% of their mean size.", "lowest_site_near_the_fault": {"height_ang": -3.08, "segregation_energy_eV": {"r2SCAN": 0.082, "HSE06": 0.08, "PBEsol": 0.072}}, "sites": [{"height_ang": -1.02, "segregation_energy_eV": {"r2SCAN": 0.268, "HSE06": 0.247, "PBEsol": 0.257}, "r2SCAN": {"without_the_guest": {"neighbours_ang": "1 P at 2.552, 2 P at 2.594, 1 In at 2.752", "bader_charge_e": 0.67}, "neighbours_ang": "1 P at 2.383, 2 P at 2.433, 1 In at 2.676", "move_off_the_site_ang": 0.1, "bader_charge_e": 1.96, "gap_on_a_mesh_that_misses_the_band_edges_eV": 1.56}}, {"height_ang": -3.08, "segregation_energy_eV": {"r2SCAN": 0.082, "HSE06": 0.08, "PBEsol": 0.072}, "r2SCAN": {"without_the_guest": {"neighbours_ang": "2 P at 2.554, 1 P at 2.573, 1 P at 2.616", "bader_charge_e": 0.97}, "neighbours_ang": "2 P at 2.398, 1 P at 2.414, 1 P at 2.474", "move_off_the_site_ang": 0.02, "bader_charge_e": 2.16, "gap_on_a_mesh_that_misses_the_band_edges_eV": 1.57}}, {"height_ang": -5.27, "segregation_energy_eV": {"r2SCAN": -0.043}, "r2SCAN": {"without_the_guest": {"neighbours_ang": "1 P at 2.545, 1 P at 2.551, 2 P at 2.558", "bader_charge_e": 0.97}, "neighbours_ang": "1 P at 2.385, 1 P at 2.399, 2 P at 2.408", "move_off_the_site_ang": 0.02, "bader_charge_e": 2.18, "gap_on_a_mesh_that_misses_the_band_edges_eV": 1.56}}, {"height_ang": -7.27, "role": "the reference", "stands_at_eV": 0.0, "r2SCAN": {"without_the_guest": {"neighbours_ang": "3 P at 2.559, 1 P at 2.564", "bader_charge_e": 0.97}, "neighbours_ang": "1 P at 2.402, 3 P at 2.408", "move_off_the_site_ang": 0.02, "bader_charge_e": 2.18, "gap_on_a_mesh_that_misses_the_band_edges_eV": 1.57}}], "relaxation_volume_at_the_reference_from_the_cell's_pressure_r2SCAN_ang3": -11.9, "clean_fault_r2SCAN": {"energy_mJ_per_m2": 469, "expansion_along_the_normal_ang": 0.007, "volume_for_each_site_ang3": 25.77}, "perfect_crystal_r2SCAN": {"space_group": "F-43m (216)", "unstrained_cell_to_which_the_indices_refer": {"a_ang": 5.907, "b_ang": 5.907, "c_ang": 5.907, "alpha": 90.0, "beta": 90.0, "gamma": 90.0}, "bulk_modulus_at_fixed_shape_and_sites_GPa": 68, "unstrained_gap_eV": 1.03}, "structures_r2SCAN": {"about": "The atoms are those nearest the guest, in Å from it, with z along the fault's normal.", "cell_ang": [[0.0, 11.814, 0.0], [-12.53, 0.0, 0.0], [0.0, 0.0, 33.429]], "at_a_height_of_-1.02_ang": ["Al 0.000 0.000 0.000", "P 0.000 -1.305 -1.993", "P 1.997 1.388 0.081", "P -1.997 1.388 0.080", "In 0.000 -1.809 1.972", "P -2.062 2.405 2.061", "P 2.063 2.405 2.061", "In 2.075 -2.833 -1.965", "In -2.074 -2.833 -1.965", "In 0.000 0.075 -4.153", "In 2.073 3.014 -1.985", "In 4.161 -0.087 0.070", "In -2.073 3.014 -1.985", "In -4.160 -0.087 0.070", "P 0.001 -0.616 4.247", "In 0.000 3.977 2.098", "P 2.057 -3.429 2.072", "P -2.056 -3.429 2.072"], "at_the_reference": ["Al 0.000 0.000 0.000", "P 0.000 -1.398 -1.953", "P -1.972 1.380 -0.059", "P 1.972 1.380 -0.059", "P 0.000 -1.382 1.974", "In -2.065 -2.915 1.988", "In 2.066 -2.915 1.988", "In -2.065 2.918 1.994", "In 2.066 2.918 1.994", "In -0.001 0.000 -4.105", "In 4.150 -0.001 0.017", "In -4.150 -0.001 0.017", "In 0.001 0.013 4.158", "In 2.067 2.917 -2.124", "In -2.068 2.917 -2.124", "In 2.068 -2.923 -2.123", "In -2.069 -2.923 -2.123"]}, "notes_on_the_results": {"doubts": ["The two farthest sites differ by 0.043 eV, or 16% of the largest energy near the fault, so the reference is that uncertain."]}, "run_times": ["r²SCAN relaxation of the perfect crystal, in the DFT code (2 atoms): 7 s on 8 vCPUs (AMD EPYC).", "a search of a boundary's structures on the learned potential PET-MAD (32 atoms): 33 s on 16 vCPUs (Intel Xeon).", "r²SCAN relaxation of a fault, with single points of it and of the perfect crystal, in the DFT code (32 atoms): 157 s on 16 vCPUs (AMD EPYC).", "a search of a guest's sites and forms on the learned potential PET-MAD (192 atoms): 74 s on 16 vCPUs (AMD EPYC).", "r²SCAN runs of the wide cell without a guest, in the DFT code, 2 runs (192 atoms): 44 to 101 s each on 16 vCPUs (AMD EPYC, Intel Xeon).", "r²SCAN relaxation and single point of a guest at one site, in the DFT code, 4 runs (192 atoms): 618 to 1,278 s each on 16 vCPUs (Intel Xeon).", "HSE06 single points on r²SCAN's structures, in the DFT code (192 atoms): 1,627 s on 32 vCPUs (AMD EPYC).", "PBEsol search for the perfect crystal's volume, in the DFT code (2 atoms): 4 s on 8 vCPUs (AMD EPYC).", "PBEsol single points on r²SCAN's structures, in the DFT code, 3 runs (192 atoms): 108 to 263 s each on 16 vCPUs (AMD EPYC, AMD EPYC 9755, Intel Xeon Platinum 8488C)."]}